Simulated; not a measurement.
{"series": "Thermal ALD on Mo(110) from Mo(PhEt)2", "what_changes": "the co-reactant", "about": "These values are gathered from the members' own records, and the series may have further members that aren't given here. A pair of members is compared in the methods that have both. The methods disagree on it if two put it in opposite orders, each by more than any stated margin, and it's otherwise too close to tell if one is within that margin. Signs are counted likewise. A percentage is null where the mean size is within the margin. Agreement between methods doesn't show that they're right.", "quantities": [{"quantity": "the lowest temperature at which the film grows, limited or not, in K", "methods_and_checks": ["Our own mean-field simulations of thermal ALD on one face of the film, every 25 °C from 50 to 650 °C, with rate constants from plane-wave DFT: rev-vdW-DF2's structures and vibrations, and each functional's single points. Doses are 10 Pa of the precursor for 2 s and 100 Pa of each co-reactant for 10 s. optB88-vdW is close kin to rev-vdW-DF2, and RPBE has no dispersion, which can give a molecule a false barrier to landing. The model has only the film's own surface and buries free carbon only where a quantity says so, so it can miss the decomposition that ends a real window. It assumes that by-products never return, so that an uphill cycle can run, that a dose of Si or B limits itself, and that just one layer of a compound film can react in a cycle, and mixes freely. It also assumes that H and a co-reactant's own species don't crowd the precursor's, though in DFT's layers they do. Many windows rest on that, so a note gives rev-vdW-DF2's value with shared crowding where it differs. Each cycle has its own list of steps, whose choice can change a carbon-bearing precursor's growth hundreds of times, and decide whether there is any. A full layer can jam, since a step's products need their whole size in it, which can give a false lack of growth. Growth can be very sensitive to those sizes: making one residue 7% smaller cut one cycle's a hundredfold, and giving fragments that differ only in H their own sizes, in place of one, moved some onsets by over 200 K, in several functionals alike. Growth counts as the film's where it's near its composition, the precursor doesn't go on depositing with its residues, and no one foreign solid stays favoured, with over one atom a nm² of its foreign elements on the face, through all the doses (in unlimited growth, the precursor's) of the last cycle, or of most of the last ones where they swing. One usually is after some dose, so a real film may be impure. Growth doesn't count as self-limited where a longer dose of the precursor, or of a co-reactant with Al or Zn, was found to raise the deposit steeply, to several layers. All four functionals put every checked deposition from a halide, a carbonyl or RuO4 too far uphill, by about half of its enthalpy's mean size, so a lack of growth, or etching, may be false even where they agree. This model missed our pass mark against published processes (70% of each outcome right, and temperatures within 50 K, better than guessing their median and 75% in order). So did an earlier version, whose cases guided its changes. It ran at its own doses, on flat faces, and is fitted to no case, but wasn't built blind to any. Growth counted, self-limited or not, at any temperature that the paper tried, unless one foreign solid stayed favoured. The figures are rev-vdW-DF2's. Its new cases are too few for a pass. Of 6 processes that grew the metal, it grew it in 3, but all of those are just old cases with one more dose. In 6 that grew an oxide or a nitride, it grew no metal, but nothing else either. For 7 precursors, its temperatures of decomposition were a mean 219 K from the published ones (42% of the absolute temperature; +162 K with its sign), or 120 K (23%; +40 K) if their carbon can become graphite, against 85 K for guessing their median. Many of the published ones are only upper bounds, and one is disputed. On the old cases, which are no test of the changes, it grew the metal in 19 of the 24 that did (RPBE in 4, and rev-vdW-DF2 in 2 if every adsorbate crowds every other), and wrongly in 3 of the 11 that didn't. It was off by 78 K (16%; +58 K) in 18 lowest reported temperatures of growth, against 47 K for guessing, and by 267 K (50%; +255 K) in 8 of decomposition, or 126 K (24%; +37 K) with graphite, against 86 K. Temperatures outside 50 to 650 °C count as those ends, and without graphite 9 of the 15 precursors didn't decompose below 650 °C. Most of the processes that grew the metal burn the ligands of Ru, Rh or Ir, and none confirms the model's growth from a chloride, or of a silicide or an aluminide. The model also missed our pass mark on published processes for Co, Cu, Ni, Pt, W and four nitrides, with no silicide or aluminide among them. They were listed beforehand, but the model was then changed after runs on closely related cycles, and a few weren't calculated. In rev-vdW-DF2 it grew the metal in 13 of 15 that did (7 if every adsorbate crowds every other, and 4 in RPBE), though two of those were only a Cu precursor's own decomposition. The count stayed at 13 until more of nitrogen's steps were added, which made it 14, but that came after these results had been seen, so the gain is no test. It grew the metal in just 2 of 12 more that had been set aside as poorer tests. It grew a conducting nitride in 2 of 10 that did, and only from 450 °C. Of 28 that gave an oxide, another nitride or nothing, it wrongly grew the conductor in 11 (4 with that crowding), and nothing in 14. With O₂ or O₃ as the only co-reactant, all 12 processes of Co, Cu, Ni and W really gave oxides, but it gave the metal in 7. It was off by a mean 122 K (23% of the absolute temperature; +89 K with its sign) in 11 lowest reported temperatures of growth, most of all on the nitrides, against 79 K for guessing their median. In 11 temperatures of decomposition, many only bounds and none on Cu or Ni, it was off by 264 K (51%; +264 K), or 135 K (26%; +84 K) with graphite, against 66 K. Those figures count as 650 °C the 2 that didn't grow below that, and the 7 that didn't decompose (1 with graphite)."], "members": [{"member": "(CH3)2NNH2", "note": "None up to 923 K in rev-vdW-DF2, r²SCAN+rVV10, optB88-vdW and RPBE. The precursor's carbon has no sink in the model's main runs, so any that stays shuts the face, and limits the growth by assumption. A lack of deposition by the precursor alone, or a window's upper end, is therefore no sign that it's stable. In the other limit, if its carbon can also become graphite with no barrier, which may be too easy, the precursor alone first goes on depositing at 200 °C in rev-vdW-DF2. Only bare C atoms and chains become graphite, so any other fragments can jam the face, and delay that by over 100 K. Near or below the simulated amounts of C*, DFT's layers rebuild the face or react, so their saturation is unsure, and a real face may go on reacting."}, {"member": "(CH3)3CNH2", "note": "None up to 923 K in rev-vdW-DF2, r²SCAN+rVV10, optB88-vdW and RPBE. The precursor's carbon has no sink in the model's main runs, so any that stays shuts the face, and limits the growth by assumption. A lack of deposition by the precursor alone, or a window's upper end, is therefore no sign that it's stable. In the other limit, if its carbon can also become graphite with no barrier, which may be too easy, the precursor alone first goes on depositing at 200 °C in rev-vdW-DF2. Only bare C atoms and chains become graphite, so any other fragments can jam the face, and delay that by over 100 K."}, {"member": "CH3CH(CH3)OH", "note": "None up to 923 K in rev-vdW-DF2, r²SCAN+rVV10, optB88-vdW and RPBE. The precursor's carbon has no sink in the model's main runs, so any that stays shuts the face, and limits the growth by assumption. A lack of deposition by the precursor alone, or a window's upper end, is therefore no sign that it's stable. In the other limit, if its carbon can also become graphite with no barrier, which may be too easy, the precursor alone first goes on depositing at 200 °C in rev-vdW-DF2. Only bare C atoms and chains become graphite, so any other fragments can jam the face, and delay that by over 100 K."}, {"member": "CH3CH2I and then H2", "note": "None up to 923 K in rev-vdW-DF2, r²SCAN+rVV10, optB88-vdW and RPBE. The precursor's carbon has no sink in the model's main runs, so any that stays shuts the face, and limits the growth by assumption. A lack of deposition by the precursor alone, or a window's upper end, is therefore no sign that it's stable. In the other limit, if its carbon can also become graphite with no barrier, which may be too easy, the precursor alone first goes on depositing at 200 °C in rev-vdW-DF2. Only bare C atoms and chains become graphite, so any other fragments can jam the face, and delay that by over 100 K."}, {"member": "CH3CH2OH", "note": "None up to 923 K in rev-vdW-DF2, r²SCAN+rVV10, optB88-vdW and RPBE. The precursor's carbon has no sink in the model's main runs, so any that stays shuts the face, and limits the growth by assumption. A lack of deposition by the precursor alone, or a window's upper end, is therefore no sign that it's stable. In the other limit, if its carbon can also become graphite with no barrier, which may be too easy, the precursor alone first goes on depositing at 200 °C in rev-vdW-DF2. Only bare C atoms and chains become graphite, so any other fragments can jam the face, and delay that by over 100 K."}, {"member": "CH3OH", "note": "None up to 923 K in rev-vdW-DF2, r²SCAN+rVV10, optB88-vdW and RPBE. The precursor's carbon has no sink in the model's main runs, so any that stays shuts the face, and limits the growth by assumption. A lack of deposition by the precursor alone, or a window's upper end, is therefore no sign that it's stable. In the other limit, if its carbon can also become graphite with no barrier, which may be too easy, the precursor alone first goes on depositing at 200 °C in rev-vdW-DF2. Only bare C atoms and chains become graphite, so any other fragments can jam the face, and delay that by over 100 K. Near or below the simulated amounts of C*, DFT's layers rebuild the face or react, so their saturation is unsure, and a real face may go on reacting."}, {"member": "H2", "note": "None up to 923 K in rev-vdW-DF2, r²SCAN+rVV10, optB88-vdW and RPBE. The cycles already deposit from 898 K in rev-vdW-DF2 (solid MoC), and only the favouring of that solid keeps this from counting. How much of it would form wasn't calculated. The precursor's carbon has no sink in the model's main runs, so any that stays shuts the face, and limits the growth by assumption. A lack of deposition by the precursor alone, or a window's upper end, is therefore no sign that it's stable. In the other limit, if its carbon can also become graphite with no barrier, which may be too easy, the precursor alone first goes on depositing at 200 °C in rev-vdW-DF2. Only bare C atoms and chains become graphite, so any other fragments can jam the face, and delay that by over 100 K."}, {"member": "H2O", "note": "None up to 923 K in RPBE. With shared crowding, none. The cycles already deposit from 648 K in rev-vdW-DF2 (solid MoC), 673 K in r²SCAN+rVV10 (solid MoC) and 623 K in optB88-vdW (solid MoC), and only the favouring of that solid keeps this from counting. How much of it would form wasn't calculated. The precursor's carbon has no sink in the model's main runs, so any that stays shuts the face, and limits the growth by assumption. A lack of deposition by the precursor alone, or a window's upper end, is therefore no sign that it's stable. In the other limit, if its carbon can also become graphite with no barrier, which may be too easy, the precursor alone first goes on depositing at 200 °C in rev-vdW-DF2. Only bare C atoms and chains become graphite, so any other fragments can jam the face, and delay that by over 100 K. Near or below the simulated amounts of O*, DFT's layers rebuild the face or react, so their saturation is unsure, and a real face may go on reacting.", "rev-vdW-DF2": 723.0, "r²SCAN+rVV10": 748.0, "optB88-vdW": 723.0}, {"member": "H2O2", "note": "None up to 923 K in RPBE. With shared crowding, none. The cycles already deposit from 623 K in rev-vdW-DF2 (solid MoO2), 648 K in r²SCAN+rVV10 (solid MoO2) and 623 K in optB88-vdW (solid MoO2), and only the favouring of that solid keeps this from counting. How much of it would form wasn't calculated. At 400 °C rev-vdW-DF2 favours solid MoC after Mo(PhEt)2, by 0.37 eV an atom; and MoO2 after H2O2, by 1.44 eV an atom. The model keeps such atoms on top, for another dose to remove, so a real film may be less pure, or that solid. The precursor's carbon has no sink in the model's main runs, so any that stays shuts the face, and limits the growth by assumption. A lack of deposition by the precursor alone, or a window's upper end, is therefore no sign that it's stable. In the other limit, if its carbon can also become graphite with no barrier, which may be too easy, the precursor alone first goes on depositing at 200 °C in rev-vdW-DF2. Only bare C atoms and chains become graphite, so any other fragments can jam the face, and delay that by over 100 K. Near or below the simulated amounts of O*, DFT's layers rebuild the face or react, so their saturation is unsure, and a real face may go on reacting.", "rev-vdW-DF2": 648.0, "r²SCAN+rVV10": 698.0, "optB88-vdW": 673.0}, {"member": "HCHO", "note": "None up to 923 K in rev-vdW-DF2, r²SCAN+rVV10, optB88-vdW and RPBE. In rev-vdW-DF2 it may lie at a temperature above 673 K whose equations couldn't be integrated. The cycles already deposit from 798 K in rev-vdW-DF2 (solid MoC), 848 K in r²SCAN+rVV10 (solid MoC) and 773 K in optB88-vdW (solid MoC), and only the favouring of that solid keeps this from counting. How much of it would form wasn't calculated. The precursor's carbon has no sink in the model's main runs, so any that stays shuts the face, and limits the growth by assumption. A lack of deposition by the precursor alone, or a window's upper end, is therefore no sign that it's stable. In the other limit, if its carbon can also become graphite with no barrier, which may be too easy, the precursor alone first goes on depositing at 200 °C in rev-vdW-DF2. Only bare C atoms and chains become graphite, so any other fragments can jam the face, and delay that by over 100 K. Near or below the simulated amounts of O*, DFT's layers rebuild the face or react, so their saturation is unsure, and a real face may go on reacting."}, {"member": "HCOOH", "note": "None up to 923 K in RPBE. With shared crowding, none. The cycles already deposit from 548 K in r²SCAN+rVV10 (solid MoC), and only the favouring of that solid keeps this from counting. How much of it would form wasn't calculated. At 400 °C rev-vdW-DF2 favours solid C after Mo(PhEt)2, by 0.50 eV an atom; and MoO2 after HCOOH, by 0.63 eV an atom. The model keeps such atoms on top, for another dose to remove, so a real film may be less pure, or that solid. The precursor's carbon has no sink in the model's main runs, so any that stays shuts the face, and limits the growth by assumption. A lack of deposition by the precursor alone, or a window's upper end, is therefore no sign that it's stable. In the other limit, if its carbon can also become graphite with no barrier, which may be too easy, the precursor alone first goes on depositing at 200 °C in rev-vdW-DF2. Only bare C atoms and chains become graphite, so any other fragments can jam the face, and delay that by over 100 K. At 375 °C in rev-vdW-DF2; 400 °C in optB88-vdW, where no growth is given, Mo starts to deposit within 200 more cycles, though perhaps not as the pure film. A functional was run so long at one temperature at most, so growth may start late at others too. Near or below the simulated amounts of O*, DFT's layers rebuild the face or react, so their saturation is unsure, and a real face may go on reacting.", "rev-vdW-DF2": 673.0, "r²SCAN+rVV10": 673.0, "optB88-vdW": 723.0}, {"member": "HI and then H2", "note": "None up to 923 K in rev-vdW-DF2, r²SCAN+rVV10, optB88-vdW and RPBE. The cycles already deposit from 898 K in rev-vdW-DF2 (solid MoC), and only the favouring of that solid keeps this from counting. How much of it would form wasn't calculated. The precursor's carbon has no sink in the model's main runs, so any that stays shuts the face, and limits the growth by assumption. A lack of deposition by the precursor alone, or a window's upper end, is therefore no sign that it's stable. In the other limit, if its carbon can also become graphite with no barrier, which may be too easy, the precursor alone first goes on depositing at 200 °C in rev-vdW-DF2. Only bare C atoms and chains become graphite, so any other fragments can jam the face, and delay that by over 100 K."}, {"member": "N2H4", "note": "None up to 923 K in rev-vdW-DF2, r²SCAN+rVV10, optB88-vdW and RPBE. With shared crowding, 773 K. The cycles already deposit from 723 K in rev-vdW-DF2 (solid MoC), 798 K in r²SCAN+rVV10 (solid MoC) and 723 K in optB88-vdW (solid MoC), and only the favouring of that solid keeps this from counting. How much of it would form wasn't calculated. The precursor's carbon has no sink in the model's main runs, so any that stays shuts the face, and limits the growth by assumption. A lack of deposition by the precursor alone, or a window's upper end, is therefore no sign that it's stable. In the other limit, if its carbon can also become graphite with no barrier, which may be too easy, the precursor alone first goes on depositing at 200 °C in rev-vdW-DF2. Only bare C atoms and chains become graphite, so any other fragments can jam the face, and delay that by over 100 K. Near or below the simulated amounts of CN*, NH* and N*, DFT's layers rebuild the face or react, so their saturation is unsure, and a real face may go on reacting."}, {"member": "N2O", "note": "None up to 923 K in RPBE. With shared crowding, none. The cycles already deposit from 623 K in rev-vdW-DF2 (solid MoO2), 648 K in r²SCAN+rVV10 (solid MoO2) and 623 K in optB88-vdW (solid MoO2), and only the favouring of that solid keeps this from counting. How much of it would form wasn't calculated. At 400 °C rev-vdW-DF2 favours solid MoC after Mo(PhEt)2, by 0.37 eV an atom; and MoO2 after N2O, by 1.63 eV an atom. The model keeps such atoms on top, for another dose to remove, so a real film may be less pure, or that solid. The precursor's carbon has no sink in the model's main runs, so any that stays shuts the face, and limits the growth by assumption. A lack of deposition by the precursor alone, or a window's upper end, is therefore no sign that it's stable. In the other limit, if its carbon can also become graphite with no barrier, which may be too easy, the precursor alone first goes on depositing at 200 °C in rev-vdW-DF2. Only bare C atoms and chains become graphite, so any other fragments can jam the face, and delay that by over 100 K. Near or below the simulated amounts of O*, DFT's layers rebuild the face or react, so their saturation is unsure, and a real face may go on reacting.", "rev-vdW-DF2": 648.0, "r²SCAN+rVV10": 698.0, "optB88-vdW": 673.0}, {"member": "NH3", "note": "None up to 923 K in rev-vdW-DF2, r²SCAN+rVV10, optB88-vdW and RPBE. The cycles already deposit from 873 K in rev-vdW-DF2 (solid MoC) and 873 K in optB88-vdW (solid MoC), and only the favouring of that solid keeps this from counting. How much of it would form wasn't calculated. The precursor's carbon has no sink in the model's main runs, so any that stays shuts the face, and limits the growth by assumption. A lack of deposition by the precursor alone, or a window's upper end, is therefore no sign that it's stable. In the other limit, if its carbon can also become graphite with no barrier, which may be too easy, the precursor alone first goes on depositing at 200 °C in rev-vdW-DF2. Only bare C atoms and chains become graphite, so any other fragments can jam the face, and delay that by over 100 K."}, {"member": "NH3 and then H2", "note": "None up to 923 K in rev-vdW-DF2, r²SCAN+rVV10, optB88-vdW and RPBE. The cycles already deposit from 873 K in rev-vdW-DF2 (solid MoC) and 873 K in optB88-vdW (solid MoC), and only the favouring of that solid keeps this from counting. How much of it would form wasn't calculated. The precursor's carbon has no sink in the model's main runs, so any that stays shuts the face, and limits the growth by assumption. A lack of deposition by the precursor alone, or a window's upper end, is therefore no sign that it's stable. In the other limit, if its carbon can also become graphite with no barrier, which may be too easy, the precursor alone first goes on depositing at 200 °C in rev-vdW-DF2. Only bare C atoms and chains become graphite, so any other fragments can jam the face, and delay that by over 100 K. Near or below the simulated amounts of CN*, DFT's layers rebuild the face or react, so their saturation is unsure, and a real face may go on reacting."}, {"member": "O2", "note": "None up to 923 K in RPBE. With shared crowding, none. The cycles already deposit from 623 K in rev-vdW-DF2 (solid MoO2), 648 K in r²SCAN+rVV10 (solid MoO2) and 623 K in optB88-vdW (solid MoO2), and only the favouring of that solid keeps this from counting. How much of it would form wasn't calculated. At 400 °C rev-vdW-DF2 favours solid MoC after Mo(PhEt)2, by 0.37 eV an atom; and MoO2 after O2, by 1.51 eV an atom. The model keeps such atoms on top, for another dose to remove, so a real film may be less pure, or that solid. With O2 or O3 alone, all 12 checked published processes of Co, Cu, Ni and W gave oxides, which can't grow in these cycles, so the growth of metallic Mo is probably false. The precursor's carbon has no sink in the model's main runs, so any that stays shuts the face, and limits the growth by assumption. A lack of deposition by the precursor alone, or a window's upper end, is therefore no sign that it's stable. In the other limit, if its carbon can also become graphite with no barrier, which may be too easy, the precursor alone first goes on depositing at 200 °C in rev-vdW-DF2. Only bare C atoms and chains become graphite, so any other fragments can jam the face, and delay that by over 100 K. Near or below the simulated amounts of O*, DFT's layers rebuild the face or react, so their saturation is unsure, and a real face may go on reacting.", "rev-vdW-DF2": 648.0, "r²SCAN+rVV10": 698.0, "optB88-vdW": 673.0}, {"member": "O2 and then CH3OH", "note": "None up to 923 K in RPBE. With shared crowding, none. The cycles already deposit from 498 K in r²SCAN+rVV10 (solid MoO2), and only the favouring of that solid keeps this from counting. How much of it would form wasn't calculated. At 200 °C rev-vdW-DF2 favours solid MoC after Mo(PhEt)2, by 0.40 eV an atom; and MoO2 after O2, by 1.68 eV an atom; and MoC after CH3OH, by 0.32 eV an atom. The model keeps such atoms on top, for another dose to remove, so a real film may be less pure, or that solid. The precursor's carbon has no sink in the model's main runs, so any that stays shuts the face, and limits the growth by assumption. A lack of deposition by the precursor alone, or a window's upper end, is therefore no sign that it's stable. In the other limit, if its carbon can also become graphite with no barrier, which may be too easy, the precursor alone first goes on depositing at 200 °C in rev-vdW-DF2. Only bare C atoms and chains become graphite, so any other fragments can jam the face, and delay that by over 100 K. Near or below the simulated amounts of O*, DFT's layers rebuild the face or react, so their saturation is unsure, and a real face may go on reacting.", "rev-vdW-DF2": 448.0, "r²SCAN+rVV10": 823.0, "optB88-vdW": 423.0}, {"member": "O2 and then H2", "note": "None up to 923 K in RPBE. With shared crowding, none. The cycles already deposit from 548 K in rev-vdW-DF2 (solid MoO2), 548 K in r²SCAN+rVV10 (solid MoO2) and 598 K in optB88-vdW (solid MoO2), and only the favouring of that solid keeps this from counting. How much of it would form wasn't calculated. At 375 °C rev-vdW-DF2 favours solid C after Mo(PhEt)2, by 0.50 eV an atom; and MoO2 after O2, by 1.53 eV an atom; and MoO2 after H2, by 0.14 eV an atom. The model keeps such atoms on top, for another dose to remove, so a real film may be less pure, or that solid. The precursor's carbon has no sink in the model's main runs, so any that stays shuts the face, and limits the growth by assumption. A lack of deposition by the precursor alone, or a window's upper end, is therefore no sign that it's stable. In the other limit, if its carbon can also become graphite with no barrier, which may be too easy, the precursor alone first goes on depositing at 200 °C in rev-vdW-DF2. Only bare C atoms and chains become graphite, so any other fragments can jam the face, and delay that by over 100 K. Near or below the simulated amounts of O*, DFT's layers rebuild the face or react, so their saturation is unsure, and a real face may go on reacting.", "rev-vdW-DF2": 623.0, "r²SCAN+rVV10": 673.0, "optB88-vdW": 648.0}, {"member": "O2 and then NH3", "note": "None up to 923 K in RPBE. With shared crowding, none. The cycles already deposit from 623 K in rev-vdW-DF2 (solid MoO2), 648 K in r²SCAN+rVV10 (solid MoO2) and 623 K in optB88-vdW (solid MoO2), and only the favouring of that solid keeps this from counting. How much of it would form wasn't calculated. At 400 °C rev-vdW-DF2 favours solid MoC after Mo(PhEt)2, by 0.37 eV an atom; and MoO2 after O2, by 1.51 eV an atom; and MoO2 after NH3, by 1.24 eV an atom. The model keeps such atoms on top, for another dose to remove, so a real film may be less pure, or that solid. The precursor's carbon has no sink in the model's main runs, so any that stays shuts the face, and limits the growth by assumption. A lack of deposition by the precursor alone, or a window's upper end, is therefore no sign that it's stable. In the other limit, if its carbon can also become graphite with no barrier, which may be too easy, the precursor alone first goes on depositing at 200 °C in rev-vdW-DF2. Only bare C atoms and chains become graphite, so any other fragments can jam the face, and delay that by over 100 K. Near or below the simulated amounts of O*, DFT's layers rebuild the face or react, so their saturation is unsure, and a real face may go on reacting.", "rev-vdW-DF2": 648.0, "r²SCAN+rVV10": 698.0, "optB88-vdW": 673.0}, {"member": "O3", "note": "None up to 923 K in RPBE. With shared crowding, none. The cycles already deposit from 623 K in rev-vdW-DF2 (solid MoO2), 648 K in r²SCAN+rVV10 (solid MoO2) and 623 K in optB88-vdW (solid MoO2), and only the favouring of that solid keeps this from counting. How much of it would form wasn't calculated. At 400 °C rev-vdW-DF2 favours solid MoC after Mo(PhEt)2, by 0.37 eV an atom; and MoO2 after O3, by 1.65 eV an atom. The model keeps such atoms on top, for another dose to remove, so a real film may be less pure, or that solid. With O2 or O3 alone, all 12 checked published processes of Co, Cu, Ni and W gave oxides, which can't grow in these cycles, so the growth of metallic Mo is probably false. The precursor's carbon has no sink in the model's main runs, so any that stays shuts the face, and limits the growth by assumption. A lack of deposition by the precursor alone, or a window's upper end, is therefore no sign that it's stable. In the other limit, if its carbon can also become graphite with no barrier, which may be too easy, the precursor alone first goes on depositing at 200 °C in rev-vdW-DF2. Only bare C atoms and chains become graphite, so any other fragments can jam the face, and delay that by over 100 K. Near or below the simulated amounts of O*, DFT's layers rebuild the face or react, so their saturation is unsure, and a real face may go on reacting.", "rev-vdW-DF2": 648.0, "r²SCAN+rVV10": 698.0, "optB88-vdW": 673.0}, {"member": "O3 and then H2", "note": "None up to 923 K in RPBE. With shared crowding, none. The cycles already deposit from 548 K in rev-vdW-DF2 (solid MoO2), 548 K in r²SCAN+rVV10 (solid MoO2) and 598 K in optB88-vdW (solid MoO2), and only the favouring of that solid keeps this from counting. How much of it would form wasn't calculated. At 375 °C rev-vdW-DF2 favours solid C after Mo(PhEt)2, by 0.50 eV an atom; and MoO2 after O3, by 1.67 eV an atom; and MoO2 after H2, by 0.14 eV an atom. The model keeps such atoms on top, for another dose to remove, so a real film may be less pure, or that solid. The precursor's carbon has no sink in the model's main runs, so any that stays shuts the face, and limits the growth by assumption. A lack of deposition by the precursor alone, or a window's upper end, is therefore no sign that it's stable. In the other limit, if its carbon can also become graphite with no barrier, which may be too easy, the precursor alone first goes on depositing at 200 °C in rev-vdW-DF2. Only bare C atoms and chains become graphite, so any other fragments can jam the face, and delay that by over 100 K. Near or below the simulated amounts of O*, DFT's layers rebuild the face or react, so their saturation is unsure, and a real face may go on reacting.", "rev-vdW-DF2": 623.0, "r²SCAN+rVV10": 673.0, "optB88-vdW": 648.0}, {"member": "chd", "note": "None up to 923 K in rev-vdW-DF2, r²SCAN+rVV10, optB88-vdW and RPBE. The precursor's carbon has no sink in the model's main runs, so any that stays shuts the face, and limits the growth by assumption. A lack of deposition by the precursor alone, or a window's upper end, is therefore no sign that it's stable. In the other limit, if its carbon can also become graphite with no barrier, which may be too easy, the precursor alone first goes on depositing at 200 °C in rev-vdW-DF2. Only bare C atoms and chains become graphite, so any other fragments can jam the face, and delay that by over 100 K."}], "agreement": {"margin": 25.0, "all methods": {"on_each_member's_sign": {"agree": 10, "disagree": 0}, "on_each_pair's_order": {"agree": 7, "disagree": 9, "too_close_to_tell": 29}}, "r²SCAN+rVV10 against rev-vdW-DF2": {"on_each_member's_sign": {"agree": 10, "disagree": 0}, "on_each_pair's_order": {"agree": 8, "disagree": 9, "too_close_to_tell": 28}, "mean_difference": 75.0, "mean_absolute_difference_as_percent_of_the_mean_size": 11.8, "mean_absolute_difference_in_changes_between_members_as_percent_of_their_mean_size": 120.3}, "optB88-vdW against rev-vdW-DF2": {"on_each_member's_sign": {"agree": 10, "disagree": 0}, "on_each_pair's_order": {"agree": 18, "disagree": 0, "too_close_to_tell": 27}, "mean_difference": 20.0, "mean_absolute_difference_as_percent_of_the_mean_size": 3.9, "mean_absolute_difference_in_changes_between_members_as_percent_of_their_mean_size": 28.8}}}, {"quantity": "the width of the film's window of self-limited growth up to 400 °C, in K (25 for each temperature in it)", "methods_and_checks": ["Our own mean-field simulations of thermal ALD on one face of the film, every 25 °C from 50 to 650 °C, with rate constants from plane-wave DFT: rev-vdW-DF2's structures and vibrations, and each functional's single points. Doses are 10 Pa of the precursor for 2 s and 100 Pa of each co-reactant for 10 s. optB88-vdW is close kin to rev-vdW-DF2, and RPBE has no dispersion, which can give a molecule a false barrier to landing. The model has only the film's own surface and buries free carbon only where a quantity says so, so it can miss the decomposition that ends a real window. It assumes that by-products never return, so that an uphill cycle can run, that a dose of Si or B limits itself, and that just one layer of a compound film can react in a cycle, and mixes freely. It also assumes that H and a co-reactant's own species don't crowd the precursor's, though in DFT's layers they do. Many windows rest on that, so a note gives rev-vdW-DF2's value with shared crowding where it differs. Each cycle has its own list of steps, whose choice can change a carbon-bearing precursor's growth hundreds of times, and decide whether there is any. A full layer can jam, since a step's products need their whole size in it, which can give a false lack of growth. Growth can be very sensitive to those sizes: making one residue 7% smaller cut one cycle's a hundredfold, and giving fragments that differ only in H their own sizes, in place of one, moved some onsets by over 200 K, in several functionals alike. Growth counts as the film's where it's near its composition, the precursor doesn't go on depositing with its residues, and no one foreign solid stays favoured, with over one atom a nm² of its foreign elements on the face, through all the doses (in unlimited growth, the precursor's) of the last cycle, or of most of the last ones where they swing. One usually is after some dose, so a real film may be impure. Growth doesn't count as self-limited where a longer dose of the precursor, or of a co-reactant with Al or Zn, was found to raise the deposit steeply, to several layers. All four functionals put every checked deposition from a halide, a carbonyl or RuO4 too far uphill, by about half of its enthalpy's mean size, so a lack of growth, or etching, may be false even where they agree. This model missed our pass mark against published processes (70% of each outcome right, and temperatures within 50 K, better than guessing their median and 75% in order). So did an earlier version, whose cases guided its changes. It ran at its own doses, on flat faces, and is fitted to no case, but wasn't built blind to any. Growth counted, self-limited or not, at any temperature that the paper tried, unless one foreign solid stayed favoured. The figures are rev-vdW-DF2's. Its new cases are too few for a pass. Of 6 processes that grew the metal, it grew it in 3, but all of those are just old cases with one more dose. In 6 that grew an oxide or a nitride, it grew no metal, but nothing else either. For 7 precursors, its temperatures of decomposition were a mean 219 K from the published ones (42% of the absolute temperature; +162 K with its sign), or 120 K (23%; +40 K) if their carbon can become graphite, against 85 K for guessing their median. Many of the published ones are only upper bounds, and one is disputed. On the old cases, which are no test of the changes, it grew the metal in 19 of the 24 that did (RPBE in 4, and rev-vdW-DF2 in 2 if every adsorbate crowds every other), and wrongly in 3 of the 11 that didn't. It was off by 78 K (16%; +58 K) in 18 lowest reported temperatures of growth, against 47 K for guessing, and by 267 K (50%; +255 K) in 8 of decomposition, or 126 K (24%; +37 K) with graphite, against 86 K. Temperatures outside 50 to 650 °C count as those ends, and without graphite 9 of the 15 precursors didn't decompose below 650 °C. Most of the processes that grew the metal burn the ligands of Ru, Rh or Ir, and none confirms the model's growth from a chloride, or of a silicide or an aluminide. The model also missed our pass mark on published processes for Co, Cu, Ni, Pt, W and four nitrides, with no silicide or aluminide among them. They were listed beforehand, but the model was then changed after runs on closely related cycles, and a few weren't calculated. In rev-vdW-DF2 it grew the metal in 13 of 15 that did (7 if every adsorbate crowds every other, and 4 in RPBE), though two of those were only a Cu precursor's own decomposition. The count stayed at 13 until more of nitrogen's steps were added, which made it 14, but that came after these results had been seen, so the gain is no test. It grew the metal in just 2 of 12 more that had been set aside as poorer tests. It grew a conducting nitride in 2 of 10 that did, and only from 450 °C. Of 28 that gave an oxide, another nitride or nothing, it wrongly grew the conductor in 11 (4 with that crowding), and nothing in 14. With O₂ or O₃ as the only co-reactant, all 12 processes of Co, Cu, Ni and W really gave oxides, but it gave the metal in 7. It was off by a mean 122 K (23% of the absolute temperature; +89 K with its sign) in 11 lowest reported temperatures of growth, most of all on the nitrides, against 79 K for guessing their median. In 11 temperatures of decomposition, many only bounds and none on Cu or Ni, it was off by 264 K (51%; +264 K), or 135 K (26%; +84 K) with graphite, against 66 K. Those figures count as 650 °C the 2 that didn't grow below that, and the 7 that didn't decompose (1 with graphite)."], "members": [{"member": "(CH3)2NNH2", "note": "The precursor's carbon has no sink in the model's main runs, so any that stays shuts the face, and limits the growth by assumption. A lack of deposition by the precursor alone, or a window's upper end, is therefore no sign that it's stable. In the other limit, if its carbon can also become graphite with no barrier, which may be too easy, the precursor alone first goes on depositing at 200 °C in rev-vdW-DF2. Only bare C atoms and chains become graphite, so any other fragments can jam the face, and delay that by over 100 K. Near or below the simulated amounts of C*, DFT's layers rebuild the face or react, so their saturation is unsure, and a real face may go on reacting.", "rev-vdW-DF2": 0.0, "r²SCAN+rVV10": 0.0, "optB88-vdW": 0.0, "RPBE": 0.0}, {"member": "(CH3)3CNH2", "note": "The precursor's carbon has no sink in the model's main runs, so any that stays shuts the face, and limits the growth by assumption. A lack of deposition by the precursor alone, or a window's upper end, is therefore no sign that it's stable. In the other limit, if its carbon can also become graphite with no barrier, which may be too easy, the precursor alone first goes on depositing at 200 °C in rev-vdW-DF2. Only bare C atoms and chains become graphite, so any other fragments can jam the face, and delay that by over 100 K.", "rev-vdW-DF2": 0.0, "r²SCAN+rVV10": 0.0, "optB88-vdW": 0.0, "RPBE": 0.0}, {"member": "CH3CH(CH3)OH", "note": "The precursor's carbon has no sink in the model's main runs, so any that stays shuts the face, and limits the growth by assumption. A lack of deposition by the precursor alone, or a window's upper end, is therefore no sign that it's stable. In the other limit, if its carbon can also become graphite with no barrier, which may be too easy, the precursor alone first goes on depositing at 200 °C in rev-vdW-DF2. Only bare C atoms and chains become graphite, so any other fragments can jam the face, and delay that by over 100 K.", "rev-vdW-DF2": 0.0, "r²SCAN+rVV10": 0.0, "optB88-vdW": 0.0, "RPBE": 0.0}, {"member": "CH3CH2I and then H2", "note": "The precursor's carbon has no sink in the model's main runs, so any that stays shuts the face, and limits the growth by assumption. A lack of deposition by the precursor alone, or a window's upper end, is therefore no sign that it's stable. In the other limit, if its carbon can also become graphite with no barrier, which may be too easy, the precursor alone first goes on depositing at 200 °C in rev-vdW-DF2. Only bare C atoms and chains become graphite, so any other fragments can jam the face, and delay that by over 100 K.", "rev-vdW-DF2": 0.0, "r²SCAN+rVV10": 0.0, "optB88-vdW": 0.0, "RPBE": 0.0}, {"member": "CH3CH2OH", "note": "The precursor's carbon has no sink in the model's main runs, so any that stays shuts the face, and limits the growth by assumption. A lack of deposition by the precursor alone, or a window's upper end, is therefore no sign that it's stable. In the other limit, if its carbon can also become graphite with no barrier, which may be too easy, the precursor alone first goes on depositing at 200 °C in rev-vdW-DF2. Only bare C atoms and chains become graphite, so any other fragments can jam the face, and delay that by over 100 K.", "rev-vdW-DF2": 0.0, "r²SCAN+rVV10": 0.0, "optB88-vdW": 0.0, "RPBE": 0.0}, {"member": "CH3OH", "note": "The precursor's carbon has no sink in the model's main runs, so any that stays shuts the face, and limits the growth by assumption. A lack of deposition by the precursor alone, or a window's upper end, is therefore no sign that it's stable. In the other limit, if its carbon can also become graphite with no barrier, which may be too easy, the precursor alone first goes on depositing at 200 °C in rev-vdW-DF2. Only bare C atoms and chains become graphite, so any other fragments can jam the face, and delay that by over 100 K. Near or below the simulated amounts of C*, DFT's layers rebuild the face or react, so their saturation is unsure, and a real face may go on reacting.", "rev-vdW-DF2": 0.0, "r²SCAN+rVV10": 0.0, "optB88-vdW": 0.0, "RPBE": 0.0}, {"member": "H2", "note": "The precursor's carbon has no sink in the model's main runs, so any that stays shuts the face, and limits the growth by assumption. A lack of deposition by the precursor alone, or a window's upper end, is therefore no sign that it's stable. In the other limit, if its carbon can also become graphite with no barrier, which may be too easy, the precursor alone first goes on depositing at 200 °C in rev-vdW-DF2. Only bare C atoms and chains become graphite, so any other fragments can jam the face, and delay that by over 100 K.", "rev-vdW-DF2": 0.0, "r²SCAN+rVV10": 0.0, "optB88-vdW": 0.0, "RPBE": 0.0}, {"member": "H2O", "note": "The precursor's carbon has no sink in the model's main runs, so any that stays shuts the face, and limits the growth by assumption. A lack of deposition by the precursor alone, or a window's upper end, is therefore no sign that it's stable. In the other limit, if its carbon can also become graphite with no barrier, which may be too easy, the precursor alone first goes on depositing at 200 °C in rev-vdW-DF2. Only bare C atoms and chains become graphite, so any other fragments can jam the face, and delay that by over 100 K. Near or below the simulated amounts of O*, DFT's layers rebuild the face or react, so their saturation is unsure, and a real face may go on reacting.", "rev-vdW-DF2": 0.0, "r²SCAN+rVV10": 0.0, "optB88-vdW": 0.0, "RPBE": 0.0}, {"member": "H2O2", "note": "With shared crowding, 0 K. The precursor's own deposition leaves 0 K of rev-vdW-DF2's window if its carbon can also become graphite with no barrier. At 400 °C rev-vdW-DF2 favours solid MoC after Mo(PhEt)2, by 0.37 eV an atom; and MoO2 after H2O2, by 1.44 eV an atom. The model keeps such atoms on top, for another dose to remove, so a real film may be less pure, or that solid. The precursor's carbon has no sink in the model's main runs, so any that stays shuts the face, and limits the growth by assumption. A lack of deposition by the precursor alone, or a window's upper end, is therefore no sign that it's stable. In the other limit, if its carbon can also become graphite with no barrier, which may be too easy, the precursor alone first goes on depositing at 200 °C in rev-vdW-DF2. Only bare C atoms and chains become graphite, so any other fragments can jam the face, and delay that by over 100 K. Near or below the simulated amounts of O*, DFT's layers rebuild the face or react, so their saturation is unsure, and a real face may go on reacting.", "rev-vdW-DF2": 50.0, "r²SCAN+rVV10": 0.0, "optB88-vdW": 25.0, "RPBE": 0.0}, {"member": "HCHO", "note": "The precursor's carbon has no sink in the model's main runs, so any that stays shuts the face, and limits the growth by assumption. A lack of deposition by the precursor alone, or a window's upper end, is therefore no sign that it's stable. In the other limit, if its carbon can also become graphite with no barrier, which may be too easy, the precursor alone first goes on depositing at 200 °C in rev-vdW-DF2. Only bare C atoms and chains become graphite, so any other fragments can jam the face, and delay that by over 100 K. Near or below the simulated amounts of O*, DFT's layers rebuild the face or react, so their saturation is unsure, and a real face may go on reacting.", "rev-vdW-DF2": 0.0, "r²SCAN+rVV10": 0.0, "optB88-vdW": 0.0, "RPBE": 0.0}, {"member": "HCOOH", "note": "With shared crowding, 0 K. The precursor's own deposition leaves 0 K of rev-vdW-DF2's window if its carbon can also become graphite with no barrier. At 400 °C rev-vdW-DF2 favours solid C after Mo(PhEt)2, by 0.50 eV an atom; and MoO2 after HCOOH, by 0.63 eV an atom. The model keeps such atoms on top, for another dose to remove, so a real film may be less pure, or that solid. The precursor's carbon has no sink in the model's main runs, so any that stays shuts the face, and limits the growth by assumption. A lack of deposition by the precursor alone, or a window's upper end, is therefore no sign that it's stable. In the other limit, if its carbon can also become graphite with no barrier, which may be too easy, the precursor alone first goes on depositing at 200 °C in rev-vdW-DF2. Only bare C atoms and chains become graphite, so any other fragments can jam the face, and delay that by over 100 K. At 375 °C in rev-vdW-DF2; 400 °C in optB88-vdW, where no growth is given, Mo starts to deposit within 200 more cycles, though perhaps not as the pure film. A functional was run so long at one temperature at most, so growth may start late at others too. Near or below the simulated amounts of O*, DFT's layers rebuild the face or react, so their saturation is unsure, and a real face may go on reacting.", "rev-vdW-DF2": 25.0, "r²SCAN+rVV10": 25.0, "optB88-vdW": 0.0, "RPBE": 0.0}, {"member": "HI and then H2", "note": "The precursor's carbon has no sink in the model's main runs, so any that stays shuts the face, and limits the growth by assumption. A lack of deposition by the precursor alone, or a window's upper end, is therefore no sign that it's stable. In the other limit, if its carbon can also become graphite with no barrier, which may be too easy, the precursor alone first goes on depositing at 200 °C in rev-vdW-DF2. Only bare C atoms and chains become graphite, so any other fragments can jam the face, and delay that by over 100 K.", "rev-vdW-DF2": 0.0, "r²SCAN+rVV10": 0.0, "optB88-vdW": 0.0, "RPBE": 0.0}, {"member": "N2H4", "note": "The precursor's carbon has no sink in the model's main runs, so any that stays shuts the face, and limits the growth by assumption. A lack of deposition by the precursor alone, or a window's upper end, is therefore no sign that it's stable. In the other limit, if its carbon can also become graphite with no barrier, which may be too easy, the precursor alone first goes on depositing at 200 °C in rev-vdW-DF2. Only bare C atoms and chains become graphite, so any other fragments can jam the face, and delay that by over 100 K. Near or below the simulated amounts of CN*, NH* and N*, DFT's layers rebuild the face or react, so their saturation is unsure, and a real face may go on reacting.", "rev-vdW-DF2": 0.0, "r²SCAN+rVV10": 0.0, "optB88-vdW": 0.0, "RPBE": 0.0}, {"member": "N2O", "note": "With shared crowding, 0 K. The precursor's own deposition leaves 0 K of rev-vdW-DF2's window if its carbon can also become graphite with no barrier. At 400 °C rev-vdW-DF2 favours solid MoC after Mo(PhEt)2, by 0.37 eV an atom; and MoO2 after N2O, by 1.63 eV an atom. The model keeps such atoms on top, for another dose to remove, so a real film may be less pure, or that solid. The precursor's carbon has no sink in the model's main runs, so any that stays shuts the face, and limits the growth by assumption. A lack of deposition by the precursor alone, or a window's upper end, is therefore no sign that it's stable. In the other limit, if its carbon can also become graphite with no barrier, which may be too easy, the precursor alone first goes on depositing at 200 °C in rev-vdW-DF2. Only bare C atoms and chains become graphite, so any other fragments can jam the face, and delay that by over 100 K. Near or below the simulated amounts of O*, DFT's layers rebuild the face or react, so their saturation is unsure, and a real face may go on reacting.", "rev-vdW-DF2": 50.0, "r²SCAN+rVV10": 0.0, "optB88-vdW": 25.0, "RPBE": 0.0}, {"member": "NH3", "note": "The precursor's carbon has no sink in the model's main runs, so any that stays shuts the face, and limits the growth by assumption. A lack of deposition by the precursor alone, or a window's upper end, is therefore no sign that it's stable. In the other limit, if its carbon can also become graphite with no barrier, which may be too easy, the precursor alone first goes on depositing at 200 °C in rev-vdW-DF2. Only bare C atoms and chains become graphite, so any other fragments can jam the face, and delay that by over 100 K.", "rev-vdW-DF2": 0.0, "r²SCAN+rVV10": 0.0, "optB88-vdW": 0.0, "RPBE": 0.0}, {"member": "NH3 and then H2", "note": "The precursor's carbon has no sink in the model's main runs, so any that stays shuts the face, and limits the growth by assumption. A lack of deposition by the precursor alone, or a window's upper end, is therefore no sign that it's stable. In the other limit, if its carbon can also become graphite with no barrier, which may be too easy, the precursor alone first goes on depositing at 200 °C in rev-vdW-DF2. Only bare C atoms and chains become graphite, so any other fragments can jam the face, and delay that by over 100 K. Near or below the simulated amounts of CN*, DFT's layers rebuild the face or react, so their saturation is unsure, and a real face may go on reacting.", "rev-vdW-DF2": 0.0, "r²SCAN+rVV10": 0.0, "optB88-vdW": 0.0, "RPBE": 0.0}, {"member": "O2", "note": "With shared crowding, 0 K. The precursor's own deposition leaves 0 K of rev-vdW-DF2's window if its carbon can also become graphite with no barrier. At 400 °C rev-vdW-DF2 favours solid MoC after Mo(PhEt)2, by 0.37 eV an atom; and MoO2 after O2, by 1.51 eV an atom. The model keeps such atoms on top, for another dose to remove, so a real film may be less pure, or that solid. With O2 or O3 alone, all 12 checked published processes of Co, Cu, Ni and W gave oxides, which can't grow in these cycles, so the growth of metallic Mo is probably false. The precursor's carbon has no sink in the model's main runs, so any that stays shuts the face, and limits the growth by assumption. A lack of deposition by the precursor alone, or a window's upper end, is therefore no sign that it's stable. In the other limit, if its carbon can also become graphite with no barrier, which may be too easy, the precursor alone first goes on depositing at 200 °C in rev-vdW-DF2. Only bare C atoms and chains become graphite, so any other fragments can jam the face, and delay that by over 100 K. Near or below the simulated amounts of O*, DFT's layers rebuild the face or react, so their saturation is unsure, and a real face may go on reacting.", "rev-vdW-DF2": 50.0, "r²SCAN+rVV10": 0.0, "optB88-vdW": 25.0, "RPBE": 0.0}, {"member": "O2 and then CH3OH", "note": "With shared crowding, 0 K. The precursor's own deposition leaves 25 K of rev-vdW-DF2's window if its carbon can also become graphite with no barrier. At 200 °C rev-vdW-DF2 favours solid MoC after Mo(PhEt)2, by 0.40 eV an atom; and MoO2 after O2, by 1.68 eV an atom; and MoC after CH3OH, by 0.32 eV an atom. The model keeps such atoms on top, for another dose to remove, so a real film may be less pure, or that solid. The precursor's carbon has no sink in the model's main runs, so any that stays shuts the face, and limits the growth by assumption. A lack of deposition by the precursor alone, or a window's upper end, is therefore no sign that it's stable. In the other limit, if its carbon can also become graphite with no barrier, which may be too easy, the precursor alone first goes on depositing at 200 °C in rev-vdW-DF2. Only bare C atoms and chains become graphite, so any other fragments can jam the face, and delay that by over 100 K. Near or below the simulated amounts of O*, DFT's layers rebuild the face or react, so their saturation is unsure, and a real face may go on reacting.", "rev-vdW-DF2": 75.0, "r²SCAN+rVV10": 0.0, "optB88-vdW": 75.0, "RPBE": 0.0}, {"member": "O2 and then H2", "note": "With shared crowding, 0 K. The precursor's own deposition leaves 0 K of rev-vdW-DF2's window if its carbon can also become graphite with no barrier. At 375 °C rev-vdW-DF2 favours solid C after Mo(PhEt)2, by 0.50 eV an atom; and MoO2 after O2, by 1.53 eV an atom; and MoO2 after H2, by 0.14 eV an atom. The model keeps such atoms on top, for another dose to remove, so a real film may be less pure, or that solid. The precursor's carbon has no sink in the model's main runs, so any that stays shuts the face, and limits the growth by assumption. A lack of deposition by the precursor alone, or a window's upper end, is therefore no sign that it's stable. In the other limit, if its carbon can also become graphite with no barrier, which may be too easy, the precursor alone first goes on depositing at 200 °C in rev-vdW-DF2. Only bare C atoms and chains become graphite, so any other fragments can jam the face, and delay that by over 100 K. Near or below the simulated amounts of O*, DFT's layers rebuild the face or react, so their saturation is unsure, and a real face may go on reacting.", "rev-vdW-DF2": 75.0, "r²SCAN+rVV10": 25.0, "optB88-vdW": 50.0, "RPBE": 0.0}, {"member": "O2 and then NH3", "note": "With shared crowding, 0 K. The precursor's own deposition leaves 0 K of rev-vdW-DF2's window if its carbon can also become graphite with no barrier. At 400 °C rev-vdW-DF2 favours solid MoC after Mo(PhEt)2, by 0.37 eV an atom; and MoO2 after O2, by 1.51 eV an atom; and MoO2 after NH3, by 1.24 eV an atom. The model keeps such atoms on top, for another dose to remove, so a real film may be less pure, or that solid. The precursor's carbon has no sink in the model's main runs, so any that stays shuts the face, and limits the growth by assumption. A lack of deposition by the precursor alone, or a window's upper end, is therefore no sign that it's stable. In the other limit, if its carbon can also become graphite with no barrier, which may be too easy, the precursor alone first goes on depositing at 200 °C in rev-vdW-DF2. Only bare C atoms and chains become graphite, so any other fragments can jam the face, and delay that by over 100 K. Near or below the simulated amounts of O*, DFT's layers rebuild the face or react, so their saturation is unsure, and a real face may go on reacting.", "rev-vdW-DF2": 50.0, "r²SCAN+rVV10": 0.0, "optB88-vdW": 25.0, "RPBE": 0.0}, {"member": "O3", "note": "With shared crowding, 0 K. The precursor's own deposition leaves 0 K of rev-vdW-DF2's window if its carbon can also become graphite with no barrier. At 400 °C rev-vdW-DF2 favours solid MoC after Mo(PhEt)2, by 0.37 eV an atom; and MoO2 after O3, by 1.65 eV an atom. The model keeps such atoms on top, for another dose to remove, so a real film may be less pure, or that solid. With O2 or O3 alone, all 12 checked published processes of Co, Cu, Ni and W gave oxides, which can't grow in these cycles, so the growth of metallic Mo is probably false. The precursor's carbon has no sink in the model's main runs, so any that stays shuts the face, and limits the growth by assumption. A lack of deposition by the precursor alone, or a window's upper end, is therefore no sign that it's stable. In the other limit, if its carbon can also become graphite with no barrier, which may be too easy, the precursor alone first goes on depositing at 200 °C in rev-vdW-DF2. Only bare C atoms and chains become graphite, so any other fragments can jam the face, and delay that by over 100 K. Near or below the simulated amounts of O*, DFT's layers rebuild the face or react, so their saturation is unsure, and a real face may go on reacting.", "rev-vdW-DF2": 50.0, "r²SCAN+rVV10": 0.0, "optB88-vdW": 25.0, "RPBE": 0.0}, {"member": "O3 and then H2", "note": "With shared crowding, 0 K. The precursor's own deposition leaves 0 K of rev-vdW-DF2's window if its carbon can also become graphite with no barrier. At 375 °C rev-vdW-DF2 favours solid C after Mo(PhEt)2, by 0.50 eV an atom; and MoO2 after O3, by 1.67 eV an atom; and MoO2 after H2, by 0.14 eV an atom. The model keeps such atoms on top, for another dose to remove, so a real film may be less pure, or that solid. The precursor's carbon has no sink in the model's main runs, so any that stays shuts the face, and limits the growth by assumption. A lack of deposition by the precursor alone, or a window's upper end, is therefore no sign that it's stable. In the other limit, if its carbon can also become graphite with no barrier, which may be too easy, the precursor alone first goes on depositing at 200 °C in rev-vdW-DF2. Only bare C atoms and chains become graphite, so any other fragments can jam the face, and delay that by over 100 K. Near or below the simulated amounts of O*, DFT's layers rebuild the face or react, so their saturation is unsure, and a real face may go on reacting.", "rev-vdW-DF2": 75.0, "r²SCAN+rVV10": 25.0, "optB88-vdW": 50.0, "RPBE": 0.0}, {"member": "chd", "note": "The precursor's carbon has no sink in the model's main runs, so any that stays shuts the face, and limits the growth by assumption. A lack of deposition by the precursor alone, or a window's upper end, is therefore no sign that it's stable. In the other limit, if its carbon can also become graphite with no barrier, which may be too easy, the precursor alone first goes on depositing at 200 °C in rev-vdW-DF2. Only bare C atoms and chains become graphite, so any other fragments can jam the face, and delay that by over 100 K.", "rev-vdW-DF2": 0.0, "r²SCAN+rVV10": 0.0, "optB88-vdW": 0.0, "RPBE": 0.0}], "agreement": {"margin": 25.0, "all methods but RPBE": {"on_each_member's_sign": {"agree": 0, "disagree": 0, "too_close_to_tell": 23}, "on_each_pair's_order": {"agree": 0, "disagree": 0, "too_close_to_tell": 253}}, "all methods": {"on_each_member's_sign": {"agree": 0, "disagree": 0, "too_close_to_tell": 23}, "on_each_pair's_order": {"agree": 0, "disagree": 0, "too_close_to_tell": 253}}, "r²SCAN+rVV10 against rev-vdW-DF2": {"on_each_member's_sign": {"agree": 0, "disagree": 0, "too_close_to_tell": 23}, "on_each_pair's_order": {"agree": 0, "disagree": 0, "too_close_to_tell": 253}, "mean_difference": -18.5, "mean_absolute_difference_as_percent_of_the_mean_size": null, "mean_absolute_difference_in_changes_between_members_as_percent_of_their_mean_size": 85.6}, "optB88-vdW against rev-vdW-DF2": {"on_each_member's_sign": {"agree": 3, "disagree": 0, "too_close_to_tell": 20}, "on_each_pair's_order": {"agree": 45, "disagree": 0, "too_close_to_tell": 208}, "mean_difference": -8.7, "mean_absolute_difference_as_percent_of_the_mean_size": null, "mean_absolute_difference_in_changes_between_members_as_percent_of_their_mean_size": 39.2}, "RPBE against rev-vdW-DF2": {"on_each_member's_sign": {"agree": 0, "disagree": 0, "too_close_to_tell": 23}, "on_each_pair's_order": {"agree": 0, "disagree": 0, "too_close_to_tell": 253}, "mean_difference": -21.7, "mean_absolute_difference_as_percent_of_the_mean_size": null, "mean_absolute_difference_in_changes_between_members_as_percent_of_their_mean_size": 100.0}}}]}